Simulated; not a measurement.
{"material": "C2/m Nb₂Se(100) on P-31m SrSb₂O₆(11-20)", "family": "metals on semiconductors and insulators", "design": {"substrate": "SrSb2O6", "film": "Nb2Se", "fit": 1}, "method": "One abrupt interface between two stoichiometric slabs in vacuum, at 0 K, with the film strained to the substrate. Indices are on the axes of each space group's standard setting. Each crystal was relaxed beforehand in r²SCAN+rVV10 in VASP. The learned potential PET-MAD ranked its faces and endings, and with D3 chose the arrangement, and but for magnetic metals and some other magnets set the film's thinning and inner displacements and each slab's far face, which DFT holds as they are. r²SCAN+rVV10 in our DFT code (PAW, 480 eV, dipole correction) relaxed up to 6 Å on each side of the interface, and the same atoms of each slab alone, for up to three pairs of endings. The values are those of the pair with the highest work of separation less the cost of its two cuts, which is the potential's less what the bare slabs gain in DFT. Band edges are those of the unstrained bulk crystals in HSE06, plus any spin–orbit shift from r²SCAN in VASP, lined up by the atoms' potentials in each slab's middle, and followed to the interface along any field there.", "check_against_measurements": {"summary": "The barriers were compared with published measurements on 249 pairs, whatever face was measured and with a pair's two barriers related by its measured gap, and were 0.45 eV off for electrons and 0.53 for holes (root mean square), with the largest misses on wide gaps. Their differences between two substrates under one metal beat predicting none, though for electrons only narrowly without the gaps of over 5 eV, but those between two metals on one substrate didn't: they were 0.44 eV off against 0.38, though 70% of those measured at 0.2 eV or more had the right sign. The works were compared with those of 62 pairs, mostly from liquid drops on ceramics or glass and then raised by 28% (the median by which the solid metals' calculated surface energies exceed their liquids' measured surface tensions), and were 0.76 J/m² too high on average, most of all on nitrides, SiC and diamond, and their differences were worse than predicting none (1.04 against 0.54 J/m²). The dipole is unchecked. Where two metals' barriers were calculated to differ by 0.65 eV or more, the measured difference was typically a third of that, so a ranking of metals is the calculation's, and may not hold in real contacts. The 25 electron barriers that were calculated at 0.6 eV or less, with 1.5 eV or more for holes, were 0.5 eV too low on average. About a fifth of the library was added after this comparison: most of its magnets, ordered alloys and semimetals, every crystal of over 24 atoms, and those with Pr, Nd or a noble gas. Eleven electron barriers with those metals, seven of them Cr's, were then 0.77 eV off, or 0.43 without Cr on BN, which was 2.2 eV too low. Three more were stopped unfinished.", "properties": {"electron barrier": {"bar": "missed, with an error in a change of substrate of 0.63 eV, against a bar of 0.40 and 1.31 for predicting no change", "least_change_taken_as_resolved": "0.65 eV"}, "hole barrier": {"bar": "missed, with an error in a change of substrate of 0.80 eV, against a bar of 0.40 and 1.71 for predicting no change", "least_change_taken_as_resolved": "0.8 eV"}}, "failed": {"a barrier's change between two metals on one substrate": "an error of 0.44 eV, against a bar of 0.40 and 0.38 for predicting no change", "work of separation": "an error in a change of 1.04 J/m², against a bar of 0.45 and 0.54 for predicting no change"}}, "known_limit": "Against measurements of liquid metals on crystals with a gap, this method's works of separation did worse than predicting no change. They are those of ideal, clean faces, and can be many times the measured ones, above all on diamond, SiC and nitrides.", "warnings": ["Nothing tests how far the two crystals would react in time, or whether this interface could be grown. Other faces, endings or oxygen contents can give very different values."], "caution": "Some of these results are doubtful; see the notes after them.", "substrate": {"formula": "SrSb2O6", "space_group": "P-31m", "lattice_lengths_A": [5.286, 5.286, 5.347], "face": "(11-20)", "cells_in_the_ending": 1, "outer_planes_before_relaxing": "O₂, O at 0.3 Å, SrSb₂ at 1.0 Å, O at 1.6 Å", "on_the_relaxed_bare_face": "each element's outermost atom lies at a depth of 0.0 Å for O, 1.0 Å for Sr and 1.1 Å for Sb", "hse06_gap_eV": 4.86, "r2scan_rvv10_gap_without_spin_orbit_coupling_eV": 3.7, "spin_orbit_coupling_included": true, "bare_ionisation_energy_eV": 8.84, "bare_electron_affinity_eV": 3.99}, "film": {"formula": "Nb2Se", "space_group": "C2/m", "lattice_lengths_A": [13.995, 3.426, 9.312], "face": "(100)", "cells_in_the_ending": 1, "outer_planes_before_relaxing": "Nb₂Se, Se at 0.9 Å, Nb at 2.0 Å, Nb₂ at 2.4 Å", "on_the_relaxed_bare_face": "each element's outermost atom lies at a depth of 0.0 Å for Se and 0.2 Å for Nb", "note": "The lattice lengths are the unstrained crystal's, and the bare levels the strained film's.", "bare_work_function_eV": 4.0}, "fit": "3 cells of Nb₂Se(100) on 2 of SrSb₂O₆(11-20), with [001] along [1-100], in 97.9 Å² and 198 atoms; the film is strained by +4.0% and −1.7% in the plane and −0.7% along its normal", "values": {"electron_barrier_eV": 0.58, "hole_barrier_eV": 4.28, "work_of_separation_J_per_m2": 2.43, "shortest_distance_across_A": 1.91, "interface_dipole_eV": -0.57}, "standard_errors": {}, "definitions": {"electron_barrier_eV": "The substrate's conduction edge less the Fermi level.", "hole_barrier_eV": "The Fermi level less the substrate's valence edge.", "work_of_separation_J_per_m2": "The energy to part the interface into two relaxed slabs, with the film still strained.", "shortest_distance_across_A": "The shortest distance between an atom of the substrate and one of the film.", "interface_dipole_eV": "How far joining raises the film's levels against the substrate's, from where a common vacuum level puts them."}, "search": ["the learned potential PET-MAD, with D3's dispersion, relaxed 32 placings, and has a work of separation of 2.64 J/m² for this one", "SrSb₂O₆ ends, before relaxing and in one cell of its face, in O₂, O at 0.3 Å, SrSb₂ at 1.0 Å, O at 1.6 Å", "Nb₂Se ends, before relaxing and in one cell of its face, in Nb₂Se, Se at 0.9 Å, Nb at 2.0 Å, Nb₂ at 2.4 Å"], "other_endings": [], "bonding": "shortest distance across 1.91 Å (Nb–O, the film's atom first); contacts within 1.17 times their covalent radii and 0.7 Å of both atoms' shortest: Nb–O 9.2 per nm² at 1.91–2.25 Å, Se–Sr 2.0 per nm² at 3.25–3.55 Å", "structure": {"cell_A": [[0.0, 9.156, 0.0], [-10.695, 0.0, 0.0], [0.0, 0.0, 44.8]], "symbols": "O O O Sr Sb Sb O O O O O O Sr Sb Sb O O O O O O Sr Sb Sb O O O O O O Sr Sb Sb O O O O O O Sr Sb Sb O O O O O O Sr Sb Sb O O O O O O Sr Sb Sb O O O O O O Sr Sb Sb O O O O O O Sr Sb Sb O O O O O O Sr Sb Sb O O O O O O Sr Sb Sb O O O O O O Sr Sb Sb O O O O O O Sr Sb Sb O O O O O O Sr Sb Sb O O O Se Nb Nb Se Nb Nb Nb Nb Se Nb Nb Se Se Nb Nb Se Nb Nb Nb Nb Se Nb Nb Se Se Nb Nb Se Nb Nb Nb Nb Se Nb Nb Se Se Nb Nb Se Nb Nb Nb Nb Se Nb Nb Se Se Nb Nb Se Nb Nb Nb Nb Se Nb Nb Se Se Nb Nb Se Nb Nb Nb Nb Se Nb Nb Se", "substrate_atoms": 126, "positions_from_the_learned_potential_A": [[-3.76, 1.7, 6.63], [-3.76, 7.45, 6.63], [-4.2, 4.58, 7.22], [-5.23, 9.15, 7.65], [-3.04, 6.11, 7.7], [-3.04, 3.04, 7.7], [-1.77, 4.58, 7.96], [-1.65, 7.31, 8.62], [-1.65, 1.84, 8.62], [-3.89, 6.31, 9.45], [-3.89, 2.85, 9.46], [-3.78, 9.15, 9.67], [-5.48, 4.58, 10.22], [-2.67, 1.53, 10.32], [-2.67, 7.62, 10.32], [-1.53, 9.15, 10.92], [-1.56, 2.85, 11.32], [-1.56, 6.3, 11.32], [-3.78, 1.73, 11.97], [-3.78, 7.43, 11.97], [-3.78, 4.58, 12.32], [-5.35, 9.16, 12.97], [-2.67, 6.1, 12.97], [-2.67, 3.05, 12.97], [-1.57, 4.58, 13.62], [-1.57, 7.43, 13.97], [-1.57, 1.73, 13.97], [-3.78, 6.3, 14.62], [-3.78, 2.85, 14.62], [-3.78, 9.16, 14.96], [-5.35, 4.58, 15.61], [-2.67, 1.53, 15.61], [-2.67, 7.63, 15.61], [-1.57, 9.16, 16.26], [-1.57, 2.85, 16.61], [-1.57, 6.3, 16.61], [-3.78, 1.73, 17.26], [-3.78, 7.43, 17.26], [-3.78, 4.58, 17.61], [-5.35, 9.16, 18.26], [-2.67, 6.1, 18.26], [-2.67, 3.05, 18.26], [-1.57, 4.58, 18.91], [-1.52, 7.38, 19.33], [-1.5, 1.79, 19.29], [-3.77, 6.29, 19.93], [-3.74, 2.9, 19.95], [-3.7, 0.09, 20.18], [-5.4, 4.55, 20.88], [-2.6, 1.6, 20.93], [-2.71, 7.68, 20.88], [-1.56, 0.02, 21.58], [-1.57, 2.95, 22.0], [-1.73, 6.48, 22.18], [-3.67, 1.64, 22.61], [-4.03, 7.61, 22.38], [-3.74, 4.56, 22.9], [-5.4, 0.19, 23.46], [-3.19, 6.31, 23.6], [-2.67, 3.0, 23.7], [-1.97, 4.49, 25.02], [-10.17, 6.39, 24.52], [-1.21, 2.12, 24.72], [-9.11, 1.7, 6.63], [-9.11, 7.45, 6.63], [-9.54, 4.58, 7.22], [-10.58, 9.15, 7.65], [-8.39, 6.11, 7.7], [-8.39, 3.04, 7.7], [-7.12, 4.58, 7.96], [-7.0, 7.31, 8.62], [-7.0, 1.84, 8.62], [-9.24, 6.31, 9.45], [-9.23, 2.85, 9.46], [-9.12, 9.15, 9.67], [-0.13, 4.58, 10.22], [-8.01, 1.53, 10.32], [-8.02, 7.62, 10.32], [-6.88, 9.15, 10.92], [-6.91, 2.85, 11.32], [-6.91, 6.3, 11.32], [-9.13, 1.73, 11.97], [-9.13, 7.43, 11.97], [-9.13, 4.58, 12.32], [0.0, 9.16, 12.97], [-8.02, 6.1, 12.97], [-8.02, 3.05, 12.97], [-6.91, 4.58, 13.62], [-6.91, 7.43, 13.97], [-6.91, 1.73, 13.97], [-9.13, 6.3, 14.62], [-9.13, 2.85, 14.62], [-9.13, 9.16, 14.96], [0.0, 4.58, 15.61], [-8.02, 1.53, 15.61], [-8.02, 7.63, 15.61], [-6.91, 9.16, 16.26], [-6.91, 2.85, 16.61], [-6.91, 6.3, 16.61], [-9.13, 1.73, 17.26], [-9.13, 7.43, 17.26], [-9.13, 4.58, 17.61], [0.0, 9.16, 18.26], [-8.02, 6.1, 18.26], [-8.02, 3.05, 18.26], [-6.91, 4.58, 18.91], [-6.88, 7.42, 19.26], [-6.88, 1.79, 19.37], [-9.16, 6.33, 19.87], [-9.11, 2.9, 19.99], [-9.08, 9.15, 20.19], [-0.09, 4.69, 20.85], [-8.06, 1.51, 20.95], [-8.0, 7.6, 20.87], [-6.94, 9.13, 21.61], [-7.01, 2.65, 22.29], [-7.08, 6.16, 21.84], [-9.32, 1.49, 22.58], [-9.16, 7.5, 22.47], [-9.19, 4.41, 22.8], [-0.16, 8.89, 23.52], [-8.3, 6.06, 23.54], [-8.44, 2.85, 23.7], [-6.43, 4.22, 25.51], [-5.71, 6.94, 24.33], [-4.18, 2.64, 24.95], [-0.99, 2.63, 38.17], [-9.91, 4.61, 38.04], [-0.99, 6.8, 37.7], [-9.9, 8.74, 37.32], [-9.9, 1.96, 36.21], [-0.99, 4.25, 35.85], [-2.77, 6.52, 35.56], [-0.99, 8.81, 35.27], [-0.99, 2.05, 34.23], [-9.9, 3.96, 33.46], [-0.99, 6.23, 33.42], [-2.77, 8.18, 33.32], [-2.77, 2.3, 31.19], [-0.99, 4.26, 31.09], [-2.77, 6.53, 31.05], [-0.95, 8.43, 30.35], [-0.96, 1.68, 29.27], [-9.92, 3.95, 28.9], [-1.02, 6.17, 28.65], [-2.7, 8.47, 28.41], [-2.74, 1.69, 27.35], [-0.92, 3.47, 26.44], [-2.88, 5.81, 26.42], [-1.07, 7.9, 26.48], [-4.56, 2.63, 38.17], [-2.78, 4.61, 38.04], [-4.55, 6.8, 37.7], [-2.77, 8.74, 37.32], [-2.77, 1.96, 36.21], [-4.55, 4.25, 35.85], [-6.34, 6.52, 35.56], [-4.56, 8.81, 35.27], [-4.56, 2.05, 34.23], [-2.77, 3.96, 33.46], [-4.55, 6.23, 33.42], [-6.34, 8.18, 33.32], [-6.34, 2.3, 31.19], [-4.55, 4.26, 31.09], [-6.34, 6.53, 31.05], [-4.57, 8.43, 30.29], [-4.57, 1.72, 29.26], [-2.78, 3.96, 28.86], [-4.61, 6.19, 28.63], [-6.38, 8.43, 28.31], [-6.39, 1.66, 27.3], [-4.75, 3.64, 26.54], [-6.3, 6.15, 25.88], [-4.42, 8.03, 26.53], [-8.12, 2.63, 38.17], [-6.34, 4.61, 38.04], [-8.12, 6.8, 37.7], [-6.34, 8.74, 37.32], [-6.34, 1.96, 36.21], [-8.12, 4.25, 35.85], [-9.9, 6.52, 35.56], [-8.12, 8.81, 35.27], [-8.12, 2.05, 34.23], [-6.34, 3.96, 33.46], [-8.12, 6.23, 33.42], [-9.9, 8.18, 33.32], [-9.9, 2.3, 31.19], [-8.12, 4.26, 31.09], [-9.9, 6.53, 31.05], [-8.12, 8.41, 30.29], [-8.13, 1.69, 29.27], [-6.39, 3.97, 28.94], [-8.11, 6.19, 28.62], [-9.92, 8.41, 28.32], [-9.87, 1.67, 27.24], [-8.13, 3.65, 26.67], [-9.94, 5.86, 26.33], [-8.12, 7.98, 26.39]], "relaxed_positions_A": [[-3.76, 1.7, 6.63], [-3.76, 7.45, 6.63], [-4.2, 4.58, 7.22], [-5.23, 9.15, 7.65], [-3.04, 6.11, 7.7], [-3.04, 3.04, 7.7], [-1.77, 4.58, 7.96], [-1.65, 7.31, 8.62], [-1.65, 1.84, 8.62], [-3.89, 6.31, 9.45], [-3.89, 2.85, 9.46], [-3.78, 9.15, 9.67], [-5.48, 4.58, 10.22], [-2.67, 1.53, 10.32], [-2.67, 7.62, 10.32], [-1.53, 9.15, 10.92], [-1.56, 2.85, 11.32], [-1.56, 6.3, 11.32], [-3.78, 1.73, 11.97], [-3.78, 7.43, 11.97], [-3.78, 4.58, 12.32], [-5.35, 9.16, 12.97], [-2.67, 6.1, 12.97], [-2.67, 3.05, 12.97], [-1.57, 4.58, 13.62], [-1.57, 7.43, 13.97], [-1.57, 1.73, 13.97], [-3.78, 6.3, 14.62], [-3.78, 2.85, 14.62], [-3.78, 9.16, 14.96], [-5.35, 4.58, 15.61], [-2.67, 1.53, 15.61], [-2.67, 7.63, 15.61], [-1.57, 9.16, 16.26], [-1.57, 2.85, 16.61], [-1.57, 6.3, 16.61], [-3.78, 1.73, 17.26], [-3.78, 7.43, 17.26], [-3.78, 4.58, 17.61], [-5.35, 9.16, 18.26], [-2.67, 6.1, 18.26], [-2.67, 3.05, 18.26], [-1.57, 4.58, 18.91], [-1.53, 7.38, 19.3], [-1.5, 1.79, 19.25], [-3.79, 6.32, 19.9], [-3.75, 2.88, 19.92], [-3.66, 0.09, 20.12], [-5.41, 4.53, 20.91], [-2.58, 1.59, 20.9], [-2.7, 7.68, 20.89], [-1.52, 0.03, 21.53], [-1.58, 2.97, 21.94], [-1.8, 6.48, 22.15], [-3.64, 1.63, 22.55], [-4.05, 7.71, 22.35], [-3.77, 4.54, 22.84], [-5.39, 0.3, 23.47], [-3.41, 6.32, 23.61], [-2.66, 3.0, 23.67], [-1.9, 4.47, 24.93], [-10.1, 6.34, 24.49], [-1.2, 2.06, 24.63], [-9.11, 1.7, 6.63], [-9.11, 7.45, 6.63], [-9.54, 4.58, 7.22], [-10.58, 9.15, 7.65], [-8.39, 6.11, 7.7], [-8.39, 3.04, 7.7], [-7.12, 4.58, 7.96], [-7.0, 7.31, 8.62], [-7.0, 1.84, 8.62], [-9.24, 6.31, 9.45], [-9.23, 2.85, 9.46], [-9.12, 9.15, 9.67], [-0.13, 4.58, 10.22], [-8.01, 1.53, 10.32], [-8.02, 7.62, 10.32], [-6.88, 9.15, 10.92], [-6.91, 2.85, 11.32], [-6.91, 6.3, 11.32], [-9.13, 1.73, 11.97], [-9.13, 7.43, 11.97], [-9.13, 4.58, 12.32], [0.0, 9.16, 12.97], [-8.02, 6.1, 12.97], [-8.02, 3.05, 12.97], [-6.91, 4.58, 13.62], [-6.91, 7.43, 13.97], [-6.91, 1.73, 13.97], [-9.13, 6.3, 14.62], [-9.13, 2.85, 14.62], [-9.13, 9.16, 14.96], [0.0, 4.58, 15.61], [-8.02, 1.53, 15.61], [-8.02, 7.63, 15.61], [-6.91, 9.16, 16.26], [-6.91, 2.85, 16.61], [-6.91, 6.3, 16.61], [-9.13, 1.73, 17.26], [-9.13, 7.43, 17.26], [-9.13, 4.58, 17.61], [0.0, 9.16, 18.26], [-8.02, 6.1, 18.26], [-8.02, 3.05, 18.26], [-6.91, 4.58, 18.91], [-6.89, 7.44, 19.21], [-6.89, 1.79, 19.34], [-9.16, 6.35, 19.84], [-9.12, 2.9, 19.95], [-9.06, 9.17, 20.16], [-0.13, 4.77, 20.91], [-8.07, 1.53, 20.93], [-8.0, 7.63, 20.85], [-6.94, 9.16, 21.59], [-7.0, 2.66, 22.23], [-7.06, 6.21, 21.8], [-9.33, 1.54, 22.55], [-9.19, 7.51, 22.41], [-9.12, 4.43, 22.71], [-0.19, 8.91, 23.54], [-8.31, 6.09, 23.52], [-8.43, 2.87, 23.68], [-6.37, 4.11, 25.46], [-5.47, 6.57, 24.17], [-4.16, 2.6, 24.89], [-0.96, 2.58, 38.16], [-9.88, 4.55, 38.03], [-0.96, 6.75, 37.69], [-9.88, 8.68, 37.3], [-9.87, 1.9, 36.19], [-0.96, 4.2, 35.84], [-2.74, 6.46, 35.55], [-0.96, 8.76, 35.26], [-0.96, 2.0, 34.22], [-9.88, 3.91, 33.44], [-0.96, 6.18, 33.4], [-2.75, 8.13, 33.31], [-2.75, 2.25, 31.18], [-0.96, 4.2, 31.08], [-2.75, 6.47, 31.04], [-0.93, 8.35, 30.29], [-0.95, 1.61, 29.22], [-9.9, 3.89, 28.87], [-1.0, 6.08, 28.62], [-2.71, 8.42, 28.37], [-2.73, 1.65, 27.3], [-0.86, 3.44, 26.37], [-2.84, 5.68, 26.35], [-1.04, 7.8, 26.47], [-4.53, 2.58, 38.16], [-2.75, 4.55, 38.03], [-4.53, 6.75, 37.69], [-2.75, 8.68, 37.3], [-2.74, 1.9, 36.19], [-4.53, 4.2, 35.84], [-6.31, 6.46, 35.55], [-4.53, 8.76, 35.26], [-4.53, 2.0, 34.22], [-2.75, 3.91, 33.44], [-4.53, 6.18, 33.4], [-6.31, 8.13, 33.31], [-6.31, 2.25, 31.18], [-4.53, 4.2, 31.08], [-6.31, 6.47, 31.04], [-4.54, 8.37, 30.29], [-4.53, 1.65, 29.24], [-2.74, 3.91, 28.87], [-4.57, 6.1, 28.65], [-6.38, 8.34, 28.3], [-6.33, 1.58, 27.27], [-4.69, 3.59, 26.54], [-6.27, 6.02, 25.82], [-4.43, 7.88, 26.51], [-8.09, 2.58, 38.16], [-6.31, 4.55, 38.03], [-8.09, 6.75, 37.69], [-6.31, 8.68, 37.3], [-6.31, 1.9, 36.19], [-8.09, 4.2, 35.84], [-9.87, 6.46, 35.55], [-8.09, 8.76, 35.26], [-8.09, 2.0, 34.22], [-6.31, 3.91, 33.44], [-8.09, 6.18, 33.4], [-9.88, 8.13, 33.31], [-9.88, 2.25, 31.18], [-8.09, 4.2, 31.08], [-9.88, 6.47, 31.04], [-8.1, 8.36, 30.3], [-8.1, 1.63, 29.24], [-6.35, 3.93, 28.9], [-8.11, 6.1, 28.62], [-9.85, 8.36, 28.27], [-9.83, 1.63, 27.19], [-8.05, 3.57, 26.65], [-9.92, 5.71, 26.31], [-8.05, 7.91, 26.36]], "largest_force_eV_per_A": 0.057}, "notes_on_the_results": {"warnings": ["The joined cell has rearranged, moving an atom of O in SrSb₂O₆ by 2.9 Å, and another search could end elsewhere.", "The crystals have begun to react or mix, and the values include that. These atoms have lost at least half of their shortest bonds to their own crystal, and are bonded to the other: 2 O of SrSb₂O₆ (from Sb to Nb)."]}, "run_times": ["structure search with the learned potential PET-MAD and D3 (198 atoms): 489 s on 16 vCPUs (AMD EPYC).", "r²SCAN+rVV10 potentials and edges of a bulk crystal in our DFT code (9 atoms): 5 s on 16 vCPUs (AMD EPYC).", "HSE06 band edges of a bulk crystal in our DFT code (9 atoms): 9 s on 16 vCPUs (AMD EPYC).", "r²SCAN+rVV10 relaxation of a slab in our DFT code, 3 runs (72 to 198 atoms): 72 to 641 s each on 16 vCPUs (Intel Xeon).", "r²SCAN+rVV10 single point of a slab in our DFT code (198 atoms): 300 s on 60 vCPUs (Intel Xeon).", "r²SCAN+rVV10 single point of a slab in our DFT code, 2 runs (72 to 126 atoms): 143 to 262 s each on 16 vCPUs (Intel Xeon)."]}